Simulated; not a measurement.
{"material": "Immm V₃B₄(110) on C2/m Sc₂Si₂O₇(010)", "family": "metals on semiconductors and insulators", "design": {"substrate": "Sc2Si2O7", "film": "V3B4", "fit": 1}, "method": "One abrupt interface between two stoichiometric slabs in vacuum, at 0 K, with the film strained to the substrate. Indices are on the axes of each space group's standard setting. Each crystal was relaxed beforehand in r²SCAN+rVV10 in VASP. The learned potential PET-MAD ranked its faces and endings, and with D3 chose the arrangement, and but for magnetic metals and some other magnets set the film's thinning and inner displacements and each slab's far face, which DFT holds as they are. r²SCAN+rVV10 in our DFT code (PAW, 480 eV, dipole correction) relaxed up to 6 Å on each side of the interface, and the same atoms of each slab alone, for up to three pairs of endings. The values are those of the pair with the highest work of separation less the cost of its two cuts, which is the potential's less what the bare slabs gain in DFT. Band edges are those of the unstrained bulk crystals in HSE06, plus any spin–orbit shift from r²SCAN in VASP, lined up by the atoms' potentials in each slab's middle, and followed to the interface along any field there.", "check_against_measurements": {"summary": "The barriers were compared with published measurements on 249 pairs, whatever face was measured and with a pair's two barriers related by its measured gap, and were 0.45 eV off for electrons and 0.53 for holes (root mean square), with the largest misses on wide gaps. Their differences between two substrates under one metal beat predicting none, though for electrons only narrowly without the gaps of over 5 eV, but those between two metals on one substrate didn't: they were 0.44 eV off against 0.38, though 70% of those measured at 0.2 eV or more had the right sign. The works were compared with those of 62 pairs, mostly from liquid drops on ceramics or glass and then raised by 28% (the median by which the solid metals' calculated surface energies exceed their liquids' measured surface tensions), and were 0.76 J/m² too high on average, most of all on nitrides, SiC and diamond, and their differences were worse than predicting none (1.04 against 0.54 J/m²). The dipole is unchecked. Where two metals' barriers were calculated to differ by 0.65 eV or more, the measured difference was typically a third of that, so a ranking of metals is the calculation's, and may not hold in real contacts. The 25 electron barriers that were calculated at 0.6 eV or less, with 1.5 eV or more for holes, were 0.5 eV too low on average. About a fifth of the library was added after this comparison: most of its magnets, ordered alloys and semimetals, every crystal of over 24 atoms, and those with Pr, Nd or a noble gas. Eleven electron barriers with those metals, seven of them Cr's, were then 0.77 eV off, or 0.43 without Cr on BN, which was 2.2 eV too low. Three more were stopped unfinished.", "properties": {"electron barrier": {"bar": "missed, with an error in a change of substrate of 0.63 eV, against a bar of 0.40 and 1.31 for predicting no change", "least_change_taken_as_resolved": "0.65 eV"}, "hole barrier": {"bar": "missed, with an error in a change of substrate of 0.80 eV, against a bar of 0.40 and 1.71 for predicting no change", "least_change_taken_as_resolved": "0.8 eV"}}, "failed": {"a barrier's change between two metals on one substrate": "an error of 0.44 eV, against a bar of 0.40 and 0.38 for predicting no change", "work of separation": "an error in a change of 1.04 J/m², against a bar of 0.45 and 0.54 for predicting no change"}}, "known_limit": "Against measurements of liquid metals on crystals with a gap, this method's works of separation did worse than predicting no change. They are those of ideal, clean faces, and can be many times the measured ones, above all on diamond, SiC and nitrides.", "warnings": ["Nothing tests how far the two crystals would react in time, or whether this interface could be grown. Other faces, endings or oxygen contents can give very different values."], "substrate": {"formula": "Sc2Si2O7", "space_group": "C2/m", "lattice_lengths_A": [6.513, 8.496, 4.681], "face": "(010)", "cells_in_the_ending": 1, "outer_planes_before_relaxing": "ScO₂, Si₂O₃ at 1.6 Å, ScO₂ at 3.1 Å", "on_the_relaxed_bare_face": "each element's outermost atom lies at a depth of 0.0 Å for O, 0.1 Å for Sc and 1.3 Å for Si", "hse06_gap_eV": 6.39, "r2scan_rvv10_gap_without_spin_orbit_coupling_eV": 4.94, "spin_orbit_coupling_included": false, "bare_ionisation_energy_eV": 7.29, "bare_electron_affinity_eV": 0.9}, "film": {"formula": "V3B4", "space_group": "Immm", "lattice_lengths_A": [2.967, 3.022, 13.148], "face": "(110)", "cells_in_the_ending": 1, "outer_planes_before_relaxing": "V₂B₂, VB₂ at 1.1 Å, V₂B₂ at 2.1 Å", "on_the_relaxed_bare_face": "each element's outermost atom lies at a depth of 0.0 Å for B and 0.1 Å for V", "note": "The lattice lengths are the unstrained crystal's, and the bare levels the strained film's.", "bare_work_function_eV": 4.87}, "fit": "2 cells of V₃B₄(110) on 2 of Sc₂Si₂O₇(010), with [1-1-1] along [101], in 59.5 Å² and 180 atoms; the film is strained by +4.5% and +2.2% in the plane and −0.9% along its normal", "values": {"electron_barrier_eV": 2.12, "hole_barrier_eV": 4.26, "work_of_separation_J_per_m2": 1.85, "shortest_distance_across_A": 2.05, "interface_dipole_eV": 1.85}, "standard_errors": {}, "definitions": {"electron_barrier_eV": "The substrate's conduction edge less the Fermi level.", "hole_barrier_eV": "The Fermi level less the substrate's valence edge.", "work_of_separation_J_per_m2": "The energy to part the interface into two relaxed slabs, with the film still strained.", "shortest_distance_across_A": "The shortest distance between an atom of the substrate and one of the film.", "interface_dipole_eV": "How far joining raises the film's levels against the substrate's, from where a common vacuum level puts them."}, "search": ["the learned potential PET-MAD, with D3's dispersion, relaxed 32 placings of 2 pairs of endings, and has a work of separation of 1.98 J/m² for this one", "Sc₂Si₂O₇ ends, before relaxing and in one cell of its face, in ScO₂, Si₂O₃ at 1.6 Å, ScO₂ at 3.1 Å", "V₃B₄ ends, before relaxing and in one cell of its face, in V₂B₂, VB₂ at 1.1 Å, V₂B₂ at 2.1 Å"], "other_endings": ["in the same DFT with V₃B₄ ending in VB₂, V₂B₂ at 1.1 Å, VB₂ at 2.1 Å, which ranks 0.30 J/m² behind: electron barrier 2.66 eV, hole barrier 3.73 eV, dipole +1.07 eV and work of separation 1.55 J/m², with a bare work function of 4.63 eV for V₃B₄ and V–O nearest across (its joined cell's furthest atom, of Sc, moved 0.41 Å)"], "bonding": "shortest distance across 2.05 Å (V–O, the film's atom first); contacts within 1.17 times their covalent radii and 0.7 Å of both atoms' shortest: V–O 6.7 per nm² at 2.05–2.07 Å, B–Sc 3.4 per nm² at 2.23–2.25 Å", "structure": {"cell_A": [[3.248, 6.353, 0.0], [-6.114, 6.353, 0.0], [0.0, 0.0, 44.8]], "symbols": "Sc O O Si Si O O O O O Sc Sc O O Si Si O O O O O Sc Sc O O Si Si O O O O O Sc Sc O O Si Si O O O O O Sc Sc O O Si Si O O O O O Sc Sc O O Si Si O O O O O Sc Sc O O Si Si O O O O O Sc Sc O O Si Si O O O O O Sc Sc O O Si Si O O O O O Sc Sc O O Si Si O O O O O Sc V B B V V B B V B B V V B B V B B V V B B V B B V V B B V B B V V B B V B B V V B B V B B V V B B V B B V V B B V B B V V B B V B B V V B B", "substrate_atoms": 110, "positions_from_the_learned_potential_A": [[-0.72, 3.18, 6.91], [0.71, 1.76, 6.83], [-3.58, 10.95, 6.82], [1.69, 4.95, 8.15], [-4.56, 7.75, 8.15], [-3.77, 6.35, 8.01], [0.4, 3.93, 8.35], [-3.27, 8.78, 8.35], [-3.52, 11.27, 9.53], [0.65, 1.44, 9.53], [-0.72, 3.18, 9.93], [-0.0, 0.0, 10.86], [-0.07, 4.68, 11.18], [-2.8, 8.03, 11.18], [-3.74, 8.11, 12.51], [0.87, 4.6, 12.51], [1.62, 3.18, 12.51], [-4.96, 7.03, 12.51], [2.09, 5.68, 12.51], [-2.81, 8.03, 13.85], [-0.05, 4.68, 13.85], [3.25, 6.35, 14.13], [-0.72, 3.18, 15.13], [0.66, 1.5, 15.41], [-3.53, 11.2, 15.41], [1.66, 4.93, 16.75], [-4.52, 7.78, 16.75], [-3.77, 6.35, 16.75], [0.44, 3.85, 16.75], [-3.3, 8.86, 16.75], [-3.53, 11.2, 18.09], [0.66, 1.5, 18.09], [-0.72, 3.18, 18.37], [3.25, 6.35, 19.38], [-0.05, 4.68, 19.66], [-2.81, 8.03, 19.66], [-3.74, 8.11, 21.0], [0.87, 4.6, 21.0], [1.62, 3.18, 21.0], [-4.96, 7.03, 21.0], [2.09, 5.68, 21.0], [-2.81, 8.0, 22.34], [-0.06, 4.7, 22.34], [-6.11, 6.35, 22.62], [-0.68, 3.21, 23.56], [0.56, 1.58, 23.93], [-3.43, 11.13, 23.92], [1.89, 4.95, 25.34], [-4.76, 7.76, 25.35], [-4.26, 6.23, 25.31], [0.5, 4.09, 25.22], [-3.37, 8.61, 25.22], [-3.28, 10.95, 26.64], [0.41, 1.76, 26.65], [-0.82, 3.57, 26.63], [-2.15, 9.53, 6.91], [-0.72, 8.11, 6.83], [-2.15, 4.6, 6.82], [-2.99, 4.95, 8.15], [0.12, 7.75, 8.15], [0.91, 6.35, 8.01], [-1.03, 10.28, 8.35], [-1.84, 2.42, 8.35], [-2.09, 4.91, 9.53], [-0.78, 7.79, 9.53], [-2.15, 9.53, 9.93], [-1.43, 6.35, 10.86], [-1.5, 11.03, 11.18], [-1.37, 1.67, 11.18], [0.94, 8.11, 12.51], [-3.81, 4.6, 12.51], [0.19, 9.53, 12.51], [-0.28, 7.03, 12.51], [-2.59, 5.68, 12.51], [-1.38, 1.67, 13.85], [-1.49, 11.03, 13.85], [-1.43, 6.35, 14.13], [-2.15, 9.53, 15.13], [-0.77, 7.85, 15.41], [-2.1, 4.85, 15.41], [-3.02, 4.93, 16.75], [0.16, 7.78, 16.75], [0.91, 6.35, 16.75], [-0.99, 10.2, 16.75], [-1.87, 2.5, 16.75], [-2.1, 4.85, 18.09], [-0.77, 7.85, 18.09], [-2.15, 9.53, 18.37], [-1.43, 6.35, 19.38], [-1.49, 11.03, 19.66], [-1.38, 1.67, 19.66], [0.94, 8.11, 21.0], [-3.81, 4.6, 21.0], [0.19, 9.53, 21.0], [-0.28, 7.03, 21.0], [-2.59, 5.68, 21.0], [-1.38, 1.69, 22.34], [-1.49, 11.01, 22.34], [-1.43, 6.35, 22.63], [-2.18, 9.49, 23.56], [-0.69, 7.69, 24.02], [-2.18, 5.03, 24.03], [-3.25, 4.98, 25.26], [0.38, 7.73, 25.25], [1.39, 6.48, 25.31], [-1.04, 10.08, 25.13], [-1.83, 2.63, 25.14], [-2.5, 4.83, 26.69], [-0.38, 7.88, 26.68], [-2.05, 9.15, 26.62], [-2.02, 6.92, 37.86], [-1.15, 4.82, 37.98], [-3.02, 9.17, 37.98], [0.47, 7.93, 36.95], [-3.07, 4.43, 36.95], [-4.16, 6.47, 37.13], [-1.51, 9.08, 37.13], [-3.63, 8.6, 35.88], [-2.75, 6.4, 35.93], [-1.49, 7.65, 35.93], [-1.1, 9.62, 34.91], [-4.7, 6.05, 34.91], [-2.67, 4.95, 34.89], [-0.06, 7.53, 34.89], [-2.15, 7.06, 33.83], [-1.25, 4.85, 33.84], [-3.06, 9.27, 33.84], [0.38, 8.07, 32.81], [-3.21, 4.51, 32.81], [-4.24, 6.58, 32.81], [-1.64, 9.16, 32.82], [-3.72, 8.7, 31.73], [-2.82, 6.49, 31.74], [-1.58, 7.73, 31.74], [-1.17, 9.74, 30.76], [-4.78, 6.12, 30.73], [-2.73, 5.04, 30.7], [-0.16, 7.61, 30.68], [-2.25, 7.16, 29.7], [-1.31, 4.91, 29.58], [-3.15, 9.38, 29.54], [0.27, 8.13, 28.58], [-3.24, 4.64, 28.58], [-4.29, 6.56, 28.68], [-1.57, 9.39, 28.79], [1.04, 3.74, 37.86], [-4.21, 8.0, 37.98], [0.03, 5.99, 37.98], [-2.59, 11.1, 36.95], [-0.01, 1.25, 36.95], [-1.1, 3.29, 37.13], [1.54, 5.9, 37.13], [-0.57, 5.42, 35.88], [0.31, 3.22, 35.93], [1.57, 4.48, 35.93], [1.96, 6.44, 34.91], [-1.64, 2.87, 34.91], [0.39, 1.77, 34.89], [-3.12, 10.71, 34.89], [0.9, 3.89, 33.83], [-4.31, 8.02, 33.84], [0.0, 6.1, 33.84], [-2.67, 11.25, 32.8], [-0.15, 1.33, 32.8], [-1.17, 3.41, 32.82], [1.42, 5.99, 32.81], [-0.67, 5.52, 31.74], [0.24, 3.3, 31.74], [1.48, 4.56, 31.73], [1.89, 6.54, 30.73], [-1.73, 2.92, 30.77], [0.33, 1.86, 30.67], [-3.21, 10.8, 30.68], [0.81, 3.99, 29.7], [-4.36, 8.1, 29.54], [-0.09, 6.17, 29.52], [-2.79, 11.38, 28.56], [-0.18, 1.35, 28.56], [-1.29, 3.31, 28.81], [1.42, 6.15, 28.67]], "relaxed_positions_A": [[-0.72, 3.18, 6.91], [0.71, 1.76, 6.83], [-3.58, 10.95, 6.82], [1.69, 4.95, 8.15], [-4.56, 7.75, 8.15], [-3.77, 6.35, 8.01], [0.4, 3.93, 8.35], [-3.27, 8.78, 8.35], [-3.52, 11.27, 9.53], [0.65, 1.44, 9.53], [-0.72, 3.18, 9.93], [-0.0, 0.0, 10.86], [-0.07, 4.68, 11.18], [-2.8, 8.03, 11.18], [-3.74, 8.11, 12.51], [0.87, 4.6, 12.51], [1.62, 3.18, 12.51], [-4.96, 7.03, 12.51], [2.09, 5.68, 12.51], [-2.81, 8.03, 13.85], [-0.05, 4.68, 13.85], [3.25, 6.35, 14.13], [-0.72, 3.18, 15.13], [0.66, 1.5, 15.41], [-3.53, 11.2, 15.41], [1.66, 4.93, 16.75], [-4.52, 7.78, 16.75], [-3.77, 6.35, 16.75], [0.44, 3.85, 16.75], [-3.3, 8.86, 16.75], [-3.53, 11.2, 18.09], [0.66, 1.5, 18.09], [-0.72, 3.18, 18.37], [3.25, 6.35, 19.38], [-0.05, 4.68, 19.66], [-2.81, 8.03, 19.66], [-3.74, 8.11, 21.0], [0.87, 4.6, 21.0], [1.62, 3.18, 21.0], [-4.96, 7.03, 21.0], [2.09, 5.68, 21.0], [-2.8, 8.0, 22.33], [-0.07, 4.71, 22.33], [-6.11, 6.35, 22.64], [-0.69, 3.21, 23.57], [0.56, 1.58, 23.92], [-3.43, 11.12, 23.92], [1.88, 4.94, 25.33], [-4.76, 7.76, 25.34], [-4.28, 6.22, 25.28], [0.49, 4.09, 25.2], [-3.37, 8.61, 25.21], [-3.3, 10.93, 26.63], [0.42, 1.77, 26.63], [-0.82, 3.57, 26.63], [-2.15, 9.53, 6.91], [-0.72, 8.11, 6.83], [-2.15, 4.6, 6.82], [-2.99, 4.95, 8.15], [0.12, 7.75, 8.15], [0.91, 6.35, 8.01], [-1.03, 10.28, 8.35], [-1.84, 2.42, 8.35], [-2.09, 4.91, 9.53], [-0.78, 7.79, 9.53], [-2.15, 9.53, 9.93], [-1.43, 6.35, 10.86], [-1.5, 11.03, 11.18], [-1.37, 1.67, 11.18], [0.94, 8.11, 12.51], [-3.81, 4.6, 12.51], [0.19, 9.53, 12.51], [-0.28, 7.03, 12.51], [-2.59, 5.68, 12.51], [-1.38, 1.67, 13.85], [-1.49, 11.03, 13.85], [-1.43, 6.35, 14.13], [-2.15, 9.53, 15.13], [-0.77, 7.85, 15.41], [-2.1, 4.85, 15.41], [-3.02, 4.93, 16.75], [0.16, 7.78, 16.75], [0.91, 6.35, 16.75], [-0.99, 10.2, 16.75], [-1.87, 2.5, 16.75], [-2.1, 4.85, 18.09], [-0.77, 7.85, 18.09], [-2.15, 9.53, 18.37], [-1.43, 6.35, 19.38], [-1.49, 11.03, 19.66], [-1.38, 1.67, 19.66], [0.94, 8.11, 21.0], [-3.81, 4.6, 21.0], [0.19, 9.53, 21.0], [-0.28, 7.03, 21.0], [-2.59, 5.68, 21.0], [-1.37, 1.69, 22.33], [-1.5, 11.01, 22.33], [-1.43, 6.35, 22.65], [-2.18, 9.49, 23.58], [-0.68, 7.69, 24.01], [-2.19, 5.02, 24.01], [-3.26, 4.97, 25.25], [0.38, 7.73, 25.25], [1.39, 6.48, 25.3], [-1.04, 10.06, 25.14], [-1.83, 2.63, 25.12], [-2.49, 4.83, 26.68], [-0.39, 7.89, 26.68], [-2.07, 9.14, 26.65], [-2.0, 6.94, 37.89], [-1.14, 4.84, 38.01], [-3.01, 9.19, 38.01], [0.48, 7.95, 36.98], [-3.06, 4.45, 36.98], [-4.14, 6.49, 37.17], [-1.5, 9.1, 37.16], [-3.62, 8.62, 35.91], [-2.74, 6.42, 35.96], [-1.47, 7.67, 35.96], [-1.08, 9.64, 34.94], [-4.69, 6.07, 34.94], [-2.66, 4.97, 34.92], [-0.05, 7.56, 34.92], [-2.14, 7.09, 33.86], [-1.24, 4.87, 33.87], [-3.04, 9.29, 33.87], [0.4, 8.09, 32.85], [-3.19, 4.53, 32.84], [-4.22, 6.6, 32.83], [-1.62, 9.18, 32.84], [-3.71, 8.72, 31.75], [-2.8, 6.5, 31.76], [-1.56, 7.75, 31.76], [-1.15, 9.75, 30.78], [-4.76, 6.15, 30.75], [-2.71, 5.05, 30.72], [-0.13, 7.62, 30.72], [-2.23, 7.15, 29.73], [-1.3, 4.93, 29.58], [-3.13, 9.41, 29.54], [0.28, 8.16, 28.61], [-3.22, 4.65, 28.6], [-4.28, 6.57, 28.69], [-1.55, 9.42, 28.8], [1.06, 3.76, 37.89], [-4.2, 8.02, 38.01], [0.05, 6.01, 38.01], [-2.58, 11.12, 36.98], [-0.0, 1.28, 36.98], [-1.09, 3.31, 37.17], [1.56, 5.93, 37.16], [-0.56, 5.44, 35.91], [0.32, 3.24, 35.96], [1.58, 4.5, 35.96], [1.97, 6.47, 34.94], [-1.63, 2.89, 34.94], [0.4, 1.79, 34.92], [-3.1, 10.73, 34.92], [0.92, 3.91, 33.86], [-4.29, 8.05, 33.87], [0.01, 6.12, 33.87], [-2.66, 11.27, 32.84], [-0.13, 1.35, 32.84], [-1.16, 3.42, 32.84], [1.44, 6.01, 32.83], [-0.65, 5.54, 31.76], [0.26, 3.32, 31.76], [1.5, 4.58, 31.76], [1.9, 6.55, 30.75], [-1.72, 2.95, 30.79], [0.35, 1.87, 30.7], [-3.19, 10.82, 30.7], [0.84, 3.98, 29.73], [-4.35, 8.13, 29.54], [-0.08, 6.2, 29.53], [-2.79, 11.41, 28.56], [-0.17, 1.38, 28.56], [-1.27, 3.32, 28.82], [1.44, 6.19, 28.68]], "largest_force_eV_per_A": 0.056}, "run_times": ["structure search with the learned potential PET-MAD and D3 (180 atoms): 591 s on 16 vCPUs (AMD EPYC).", "r²SCAN+rVV10 potentials and edges of a bulk crystal in our DFT code (11 atoms): 5 s on 16 vCPUs (AMD EPYC).", "HSE06 band edges of a bulk crystal in our DFT code (11 atoms): 7 s on 16 vCPUs (AMD EPYC).", "r²SCAN+rVV10 relaxation of a slab in our DFT code, 5 runs (70 to 180 atoms): 57 to 811 s each on 16 vCPUs (AMD EPYC).", "r²SCAN+rVV10 single point of a slab in our DFT code, 5 runs (70 to 180 atoms): 128 to 391 s each on 16 vCPUs (AMD EPYC, Intel Xeon)."]}